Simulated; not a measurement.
{"formula": "La3GdZr4O14", "space_group": "R-3m", "property": "orbital make-up of the electronic states", "method": {"name": "r²SCAN, with Löwdin's projections of the states", "program": "our DFT code", "known_error": "In our tests on 61 crystals, our DFT code and VASP agreed within 0.05 eV on a centre and 1 point on a share nine times in ten, but another choice of orbitals often changes a share by 10 to 60% of itself, and typically moves a centre by 0.1 eV, or by 0.3 for an early metal's d and 0.7 for a metal's p."}, "notes": ["Our DFT code projects the states on free atoms' orbitals, made orthogonal by Löwdin's method, and our own script averages over energy, so counts and shares are approximate.", "A shell's centre is the mean energy of the middle 80% of its filled states, over all its element's atoms, and its marks are the means around their 10% and 90% points. Its count includes its share of the bonds, so a formally empty shell has one too.", "What a shell has below the lowest energy that is counted, as in the 2s bands of N, O and F, is left out, so its count can be short.", "r²SCAN puts Gd's filled 4f states about 3 eV too high, and its empty ones too low.", "Energies are from the valence-band top, and states are counted down to −12 eV. A shell may have gaps between its marks, so its centre is a mean and needn't be a level. Weight in a distant band can pull a mark far out, and the centre too.", "The shares of the highest filled and the lowest empty state are means over any states that are degenerate with them. Those within 0.3 eV can differ, since a flatter band nearby can outweigh that state.", "The rest of the states lies in shells that aren't named, such as most elements' outer s, or in no orbital, as between the atoms. Most metals' empty p shells aren't projected on, so their neighbours' counts and shares take in part of that weight.", "The d shells of La and Gd are wide enough to take in part of the neighbours' states, so their weight in the filled states can be too high.", "The f shell of La is empty in the free atom, so its count is mixed in from other states, and its weight in the filled states depends much on the projection.", "These states are calculated without spin–orbit coupling, which would split Gd 4f.", "The remaining notes are on the crystal's structure and ground state.", "The gap in r²SCAN is typically 20 to 30% too narrow, by our tests.", "r²SCAN can choose the wrong magnetic order, or give one to a crystal that really has none."], "caution": "The crystal's structure or ground state is in some doubt; see the notes after the results.", "structure": {"cell": {"a": 7.605, "c": 18.629}, "sites": [["La", "9d", 0.5, 0, 0.5], ["Gd", "3a", 0, 0, 0], ["Zr", "3b", 0, 0, 0.5], ["Zr", "9e", 0.5, 0, 0], ["O", "6c", 0, 0, 0.1206], ["O", "18h", 0.1386, 0.8614, 0.4443], ["O", "18h", 0.1397, 0.8603, 0.6935]], "relaxed_in": "r²SCAN", "starting_structure": "a guess, made by putting other elements into another crystal's structure, and relaxing or resizing it with learned potentials"}, "values": {"filled_shells": {"La 5d": {"electrons_per_atom": 1.1, "centre_eV": -2.36, "lower_mark_eV": -3.4, "upper_mark_eV": -0.9}, "La 4f": {"electrons_per_atom": 0.2, "centre_eV": -1.3, "lower_mark_eV": -2.7, "upper_mark_eV": -0.5}, "Gd 5d": {"electrons_per_atom": 1.1, "centre_eV": -2.3, "lower_mark_eV": -3.3, "upper_mark_eV": -0.9}, "Gd 4f": {"electrons_per_atom": 7.1, "centre_eV": -2.69, "lower_mark_eV": -3.0, "upper_mark_eV": -2.1}, "Zr 4d": {"electrons_per_atom": 1.7, "centre_eV": -2.76, "lower_mark_eV": -3.6, "upper_mark_eV": -1.2}, "O 2p": {"electrons_per_atom": 4.9, "centre_eV": -1.73, "lower_mark_eV": -3.3, "upper_mark_eV": -0.4}}, "shares_within_0.3_eV_of_the_valence_band_top_percent": {"O 2p": 95, "La 4f": 1, "Zr 4d": 1, "Gd 4f": 1, "La 5d": 1, "the rest": 2}, "shares_within_0.3_eV_of_the_conduction_band_bottom_percent": {"Gd 4f": 86, "Zr 4d": 6, "La 5d": 3, "O 2p": 2, "La 4f": 2, "the rest": 2}, "shares_of_the_highest_filled_state_percent": {"O 2p": 95, "Gd 4f": 2, "La 4f": 1, "La 5d": 1, "the rest": 2}, "shares_of_the_lowest_empty_state_percent": {"Zr 4d": 54, "O 2p": 18, "La 5d": 1, "Gd 5d": 1, "the rest": 27}, "other_spins_edge_below_the_valence_band_top_eV": 0.04, "other_spins_edge_above_the_conduction_band_bottom_eV": 0.04, "top_and_bottom_have_opposite_spins": false}, "ground_state": {"method": "r²SCAN", "program": "our DFT code", "energy_above_hull_meV_per_atom": 6, "magnetic_order": "ferromagnetic", "kind_of_order_is_decided_in_this_method": false}, "notes_on_the_results": {"notes": ["The remaining notes are on the crystal's structure and ground state.", "The magnetic order is undecided, since the lowest states are too close to rank with confidence. The spins lie 7.6 Å or more apart and hardly couple, so they would be paramagnetic at all but the lowest temperatures.", "The gap depends on the order: in r²SCAN and on the same k-points, another state, with opposed spins and no net moment, has a gap that is 0.05 eV wider."]}, "run_times": {"this_property": ["Our DFT code, r²SCAN single point with density of states (22 atoms, 4×4×4 k-mesh, 9×9×9 k-mesh for the density of states, spin-polarised): 36 s on 16 vCPUs (AMD EPYC)."]}}